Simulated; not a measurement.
{"formula": "LiPdGaO4", "space_group": "Imma", "property": "effective masses", "method": {"name": "r²SCAN without spin–orbit coupling or phonons, as the bare bands' conductivity masses, averaged over each edge's carriers at 300 K", "program": "The DFT code and BoltzTraP2 26.3.1", "known_error": "We have no test on the edges of a gap that may lie between d levels, whose masses depend strongly on the functional."}, "notes": ["A carrier's mass is the harmonic mean over directions.", "The distance to the next band is the least at one k-point, among the states within 0.1 eV of the edge.", "Coordinates of k are in the reciprocal axes of the conventional cell.", "The remaining notes are on the crystal's structure and ground state.", "In our tests on compounds of Rh, Ir, Pd, Pt or Au with oxygen or a halogen, the gap in r²SCAN was typically 30 to 50% narrower than HSE06's, which may itself be too wide."], "caution": "Some of these results are doubtful; see the notes after them.", "structure": {"cell": {"a": 5.843, "b": 5.982, "c": 8.436}, "sites": [["Li", "4e", 0, 0.25, 0.6392], ["Pd", "4a", 0, 0, 0], ["Ga", "4c", 0.25, 0.25, 0.25], ["O", "8h", 0, 0.0272, 0.2376], ["O", "8i", 0.2284, 0.25, 0.0118]], "relaxed_in": "r²SCAN", "starting_structure": "a guess, made by putting other elements into another crystal's structure, and relaxing or resizing it with learned potentials"}, "values": {"electron_mass_mₑ": 0.8, "electron_masses_by_direction_mₑ": {"along c": 0.73, "along b": 0.82, "along a": 0.84}, "electron_density_of_states_mass_mₑ": 0.98, "effective_density_of_conduction_states_at_300_K_per_cm3": 2.4e+19, "conduction_bottom_at": "zone-boundary point k = (0, 0, 1)", "distance_to_the_next_conduction_band_eV": 0.0, "hole_mass_mₑ": 1.5, "hole_masses_by_direction_mₑ": {"along a": 0.72, "along c": 2.2, "along b": 7.5}, "hole_density_of_states_mass_mₑ": 2.2, "effective_density_of_valence_states_at_300_K_per_cm3": 8.2e+19, "valence_top_at": "Γ", "distance_to_the_next_valence_band_eV": 0.06}, "ground_state": {"method": "r²SCAN", "program": "dft", "energy_above_hull_meV_per_atom": 0, "magnetic_order": "none"}, "notes_on_the_results": {"notes": ["The gap of these bands, 1.62 eV, is well under HSE06's with spin–orbit coupling, 2.83, so their edges may be other states than the real ones, or have other shapes."]}, "run_times": {"this_property": ["r²SCAN single point with band energies, 2 runs (14 atoms, 4×4×4 k-mesh): 9 s (bands at 79 k-points) and 15 s (bands at 64 k-points) on 4 vCPUs.", "r²SCAN single point with band energies, 4 runs (14 atoms, 4×4×4 k-mesh): from 5 s (bands at 320 k-points) to 10 s (bands at 256 k-points) on 16 vCPUs, summing to 31 s.", "BoltzTraP2, band interpolation and Boltzmann transport (14 atoms, 5 bands, 644 irreducible k-points): 26 s on 4 vCPUs (AMD EPYC).", "Together these used 12 vCPU-minutes."]}}